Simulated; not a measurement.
{"series": "Local modes of La_Hf–H_i(0) across hosts", "what_changes": "the host", "about": "These values are gathered from the members' own records, and the series may have further members that aren't given here. A pair of members is compared in the methods that have both. The methods disagree on it if two put it in opposite orders, each by more than any stated margin, and it's otherwise too close to tell if one is within that margin. Signs are counted likewise. A percentage is null where the mean size is within the margin. Agreement between methods doesn't show that they're right.", "quantities": [{"quantity": "the harmonic wavenumber of the highest local vibrational mode of the defect's light atoms and their neighbours, in cm⁻¹", "methods_and_checks": ["Plane-wave PAW DFT in VASP, by finite displacements, in cells of 64 to 224 sites. Each method relaxes the defect itself, on one fixed lattice. A mode counts as local only outside the host's phonon bands, so a defect with none may still vibrate faster than one whose mode lies in a gap between them. Another method's value is for the mode that is highest in r²SCAN, though it may not be that method's own highest. It's r²SCAN's value times their ratio, which may be from a smaller cell or fewer k-points. A small v is a vacancy. For modes of H, r²SCAN passed a check against 43 measured lines, mostly stretches, in Si, Ge, III–V and II–VI compounds and oxides. Taking the anharmonic fundamental where one is given, it was 3.3% off on average and 12% at worst, and its changes between defects in one host were 15% off, with the right sign in all 61 that were over 3%. Ten of those stretches have only a harmonic value, which was 5% too high on average. With the same anharmonic shifts, HSE06 was about 4% off (mostly too high), PBEsol 6% (mostly too low) and RPBE 3%."], "members": [{"member": "Hf₀.₅Zr₀.₅O₂ in hafnia's polar orthorhombic form, with Hf and Zr in alternate (001) planes", "note": "In r²SCAN it lies 356% above the host's phonon bands. The light atom with the largest share is H (94%), which is nearest to O at 0.97 Å and Zr at 2.41 Å.", "r²SCAN": 3577.0, "HSE06": 3649.0, "PBEsol": 3353.0, "RPBE": 3488.0}, {"member": "hafnon, HfSiO₄", "note": "In r²SCAN it lies 189% above the host's phonon bands. The light atom with the largest share is H (94%), which is nearest to O at 0.99 Å.", "r²SCAN": 3227.0, "HSE06": 3346.0, "PBEsol": 2823.0, "RPBE": 2995.0}, {"member": "monoclinic HfO₂", "note": "In r²SCAN it lies 327% above the host's phonon bands. The light atom with the largest share is H (94%), which is nearest to O at 0.98 Å and Hf at 2.37 Å.", "r²SCAN": 3505.0, "HSE06": 3622.0, "PBEsol": 3272.0, "RPBE": 3450.0}, {"member": "polar orthorhombic HfO₂", "note": "In r²SCAN it lies 356% above the host's phonon bands. The light atom with the largest share is H (94%), which is nearest to O at 0.97 Å and Hf at 2.40 Å.", "r²SCAN": 3583.0, "HSE06": 3683.0, "PBEsol": 3357.0, "RPBE": 3492.0}], "agreement": {"margin": 10.0, "all methods": {"on_each_member's_sign": {"agree": 4, "disagree": 0}, "on_each_pair's_order": {"agree": 5, "disagree": 0, "too_close_to_tell": 1}}, "HSE06 against r²SCAN": {"on_each_member's_sign": {"agree": 4, "disagree": 0}, "on_each_pair's_order": {"agree": 5, "disagree": 0, "too_close_to_tell": 1}, "mean_difference": 102.0, "mean_absolute_difference_as_percent_of_the_mean_size": 2.9, "mean_absolute_difference_in_changes_between_members_as_percent_of_their_mean_size": 13.9}, "PBEsol against r²SCAN": {"on_each_member's_sign": {"agree": 4, "disagree": 0}, "on_each_pair's_order": {"agree": 5, "disagree": 0, "too_close_to_tell": 1}, "mean_difference": -272.0, "mean_absolute_difference_as_percent_of_the_mean_size": 7.8, "mean_absolute_difference_in_changes_between_members_as_percent_of_their_mean_size": 48.0}, "RPBE against r²SCAN": {"on_each_member's_sign": {"agree": 4, "disagree": 0}, "on_each_pair's_order": {"agree": 5, "disagree": 0, "too_close_to_tell": 1}, "mean_difference": -117.0, "mean_absolute_difference_as_percent_of_the_mean_size": 3.4, "mean_absolute_difference_in_changes_between_members_as_percent_of_their_mean_size": 46.8}}}]}